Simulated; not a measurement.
{"formula": "Sr2ZrTe4", "space_group": "Pbam", "property": "band gap", "method": {"name": "HSE06, without phonons or spin–orbit coupling, but for the values that name the coupling", "program": "dft", "known_error": "In our tests on 27 semiconductors to which it gave under 1 eV, HSE06 missed the measured gap by 0.2 eV on average."}, "notes": ["The change that spin–orbit coupling makes to the gap is from HSE06 made self-consistent with it.", "In our tests on 16 gaps under 4 eV, HSE06 with the coupling was 0.2 eV narrower than measured on average, and it can be 1 eV narrower in an ionic crystal."], "structure": {"cell": {"a": 8.218, "b": 13.367, "c": 4.445}, "sites": [["Sr", "4g", 0.0968, 0.3206, 0], ["Zr", "2b", 0, 0, 0.5], ["Te", "4g", 0.2282, 0.0511, 0], ["Te", "4h", 0.1186, 0.7975, 0.5]], "relaxed_in": "r²SCAN+rVV10", "starting_structure": "a guess, made by putting other elements into a known structure and scaling its cell"}, "values": {"band_gap_eV": 0.85, "gap_type": "direct", "valence_top_at": "Γ", "conduction_bottom_at": "Γ", "least_direct_gap_eV": 0.85, "band_gap_with_spin_orbit_eV": 0.65, "least_direct_gap_with_spin_orbit_eV": 0.65}, "ground_state": {"method": "r²SCAN+rVV10", "program": "dft", "energy_above_hull_meV_per_atom": 88, "band_gap_eV": 0.5, "band_gap_with_spin_orbit_eV": 0.34, "magnetic_order": "none"}, "notes_on_the_results": {"notes": ["The coupling changes the ground state's gap by at most a third, and on average narrows its direct gaps by under a third of the least one, so the bands are taken not to be inverted by it."]}, "run_times": {"this_property": ["HSE06 single point with band energies (14 atoms, 32 k-points, bands at 2 k-points): 21 s on 32 vCPUs (Intel Xeon).", "HSE06 single point with band energies, 2 runs (14 atoms): 18 s (8 k-points, bands at 2 k-points) and 18 s (20 k-points, bands at 3 k-points) on 16 vCPUs (AMD EPYC).", "HSE06+SOC single point (14 atoms, 20 k-points): 99 s on 32 vCPUs (AMD EPYC).", "Together these used 74 vCPU-minutes."]}}